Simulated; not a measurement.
{"property": "how strain changes a point defect's energies", "host": "β-Ga2O3", "formula": "Ga2O3", "defect": "N on a site of O paired with N on a site of O", "symbol": "N_O–N_O", "method": "Plane-wave PAW DFT, in a supercell of 170 sites with one k-point away from Γ, Gaussian smearing of 0.01 eV and no symmetry, at 0 K and without vibrations, dispersion or spin–orbit coupling. Each charge starts from its own lowest site, structure and spin, which a search of many sites, rebonded shapes and random moves had found in r²SCAN and HSE06, without strain and with an older build. HSE06 relaxed the atoms to 0.005 eV/Å without strain, and to 0.01 at each strain of the series. DD-r²SCAN and r²SCAN each moved the atoms again, without strain. Each method has its own lattice and elastic constants, and its cutoff's middle is 510 eV in HSE06, 570 eV in DD-r²SCAN and 570 eV in r²SCAN. DD-r²SCAN is a dielectric-dependent global hybrid on r²SCAN, whose 26.5% of exact exchange is the inverse of r²SCAN's optical permittivity. G₀W₀ gives only the slope of the host's gap, on r²SCAN's orbitals and lattice and among 4×2×2 k-points, and warned that its gap or screening isn't converged. Each relaxed cell was searched for lower electronic states. A strained one starts from the unstrained structure and magnetic order, so another form may come lower under strain. Dipoles come from the stress less the perfect supercell's, averaged over the defect's own symmetry. Charged formation energies have Kumagai and Oba's correction, with r²SCAN's static permittivity and its slope in the strain. Their dipoles take the band edge's own slope, in place of the program's estimated offset.", "known_error": "Against measurements, and as a share of their mean size, HSE06 missed the volumes of 12 dopants in Si, Ge, GaAs and diamond by 20% on average, the pressure shifts of 16 levels in Si, Ge, GaAs and InP by 19%, and the traceless dipoles of 6 defects in Si and diamond by 26%, with every clear sign right. Most of those levels' shifts are largely the band's own. No other host was checked, and so no oxide or nitride.", "definitions": "Strain and stress are positive in tension. The conventional cell's a lies along x and its b in the plane of x and y, and tensors are listed as xx, yy, zz, yz, xz and xy. The elastic dipole is minus the formation energy's slope in the strain, with the atoms' chemical potentials fixed. The relaxation volume is that energy's slope in the pressure, where 1 Å³ is 6.24 meV/GPa. It's the crystal's change of volume at a fixed number of sites. An atom's listed neighbours are only its nearest, and may leave out bonds that are over about a tenth longer. A charged defect's values depend on where its electrons go, and have the Fermi level tied to the valence band's top unless they name the conduction band. Where a strain splits either edge, dipoles and slopes take its mean, while the series takes the highest valence state and the lowest conduction one. Under biaxial strain the crystal is a film on the named plane with a free face, and under uniaxial stress a bar along the named direction with free sides, both by linear elasticity. The values hold only for the printed form and its copies under the host's symmetry. Any form on an unlike site or along an unlike bond wasn't strained, though it can lie close in energy and have slopes of the other sign.", "notes": ["At the charge -2: In the search this pair lay above its separated parts at every Fermi level, so it isn't bound, and would last only while they can't move.", "By the search it can also take the charge +3, at which it wasn't strained."], "host_crystal": {"space_group": "C2/m", "a_b_c_Å": {"HSE06": [12.279, 3.042, 5.808], "DD-r²SCAN": [12.163, 3.017, 5.77], "r²SCAN": [12.256, 3.04, 5.809]}, "β_in_HSE06_degrees": 103.8, "volume_per_atom_Å3": {"HSE06": 10.53, "DD-r²SCAN": 10.28, "r²SCAN": 10.51}, "bulk_modulus_GPa": {"HSE06": 181, "DD-r²SCAN": 197, "r²SCAN": 181}, "elastic_constants_in_HSE06_GPa": {"C11": 246, "C12": 127, "C13": 135, "C15": -19, "C22": 357, "C23": 81, "C25": 14, "C33": 358, "C35": 8, "C44": 52, "C46": 18, "C55": 76, "C66": 99}, "band_gap_eV": {"HSE06": 4.19, "DD-r²SCAN": 5.74, "r²SCAN": 3.02}, "gap_under_pressure_meV_per_GPa": {"HSE06": 46.3, "DD-r²SCAN": 44.7, "r²SCAN": 45.0, "G₀W₀": 53.8}, "dipole_to_add_per_unit_charge_for_the_conduction_band_in_HSE06_eV": [8.4, 7.8, 9.0, 0.0, -0.6, 0.0]}, "states": [{"charge": 2, "net_spin_μB": 0, "structure_in_HSE06": {"point_group_within_0.1_Å": "-1", "in_words": "One N lies between the sites, with 1 N at 1.23 Å and 1 Ga at 1.99 Å. A second has the same distances. A site of O, which in the perfect crystal has 3 neighbours at a mean 1.91 Å, is empty, with 2 Ga at 2.07 Å and 1 Ga at 2.23 Å from its middle. A second has the same distances.", "nearest_atoms_Å": ["N -0.57 0.14 0.14", "N 0.60 -0.14 -0.14", "Ga -1.69 0.72 -1.40", "Ga 1.72 -0.72 1.40", "Ga 1.54 0.88 -1.84", "Ga -1.50 -0.88 1.85", "Ga -1.60 2.46 2.00", "Ga 1.63 -2.46 -2.00"]}, "Bader_charges_and_volumes_in_HSE06": "N -0.59 e and 11.4 Å³; N -0.59 e and 11.4 Å³; the perfect host's Ga +2.01 e and 7.7 Å³; the perfect host's O -1.34 e and 12.4 Å³", "elastic_dipole_eV": {"HSE06": [-0.6, 12.5, 12.3, 2.1, 3.0, 2.9], "DD-r²SCAN": [-0.5, 13.2, 12.4, 1.8, 3.4, 3.0], "r²SCAN": [-0.8, 11.8, 11.7, 1.7, 2.8, 2.8]}, "relaxation_volume_Å3": {"HSE06": 6.0, "DD-r²SCAN": 5.7, "r²SCAN": 5.5}, "relaxation_volume_with_the_Fermi_level_at_the_conduction_band_Å3": {"HSE06": 20.8, "DD-r²SCAN": 20.0, "r²SCAN": 20.0}, "slopes_of_the_formation_energy": {"meV_per_%_of_biaxial_strain": {"(0 0 1)": {"HSE06": -48, "DD-r²SCAN": -54, "r²SCAN": -41}}, "meV_per_%_of_strain_under_uniaxial_stress": {"[1 0 0]": {"HSE06": 72, "DD-r²SCAN": 71, "r²SCAN": 71}}}}, {"charge": 0, "net_spin_μB": 0, "structure_in_HSE06": {"point_group_within_0.1_Å": "2/m", "in_words": "One N has 1 N at 1.52 Å and 3 Ga at 1.94 to 2.04 Å, and lies 0.64 Å from a site of O, which in the perfect crystal has 3 neighbours at a mean 1.87 Å. A second has the same distances.", "nearest_atoms_Å": ["N 0.18 0.00 -0.74", "N -0.18 0.00 0.73", "Ga -0.68 1.52 -1.58", "Ga -0.68 -1.52 -1.59", "Ga 0.69 -1.52 1.57", "Ga 0.69 1.52 1.58", "Ga -2.20 0.00 0.97", "Ga 2.20 0.00 -0.98"]}, "Bader_charges_and_volumes_in_HSE06": "N -1.11 e and 11.0 Å³; N -1.11 e and 11.0 Å³", "elastic_dipole_eV": {"HSE06": [7.6, 6.1, -8.5, 0.0, 0.4, 0.0], "DD-r²SCAN": [8.6, 6.6, 0.0, 0.6, 0.0], "r²SCAN": [8.0, 6.3, -8.2, 0.0, 0.6, 0.0]}, "relaxation_volume_Å3": {"HSE06": 2.4, "DD-r²SCAN": 2.8, "r²SCAN": 2.8}, "slopes_of_the_formation_energy": {"meV_per_%_of_biaxial_strain": {"(0 0 1)": {"HSE06": -188, "DD-r²SCAN": -207, "r²SCAN": -195}}, "meV_per_%_of_strain_under_uniaxial_stress": {"[1 0 0]": {"HSE06": -86, "DD-r²SCAN": -97, "r²SCAN": -91}}}}, {"charge": -2, "net_spin_μB": 0, "structure_in_HSE06": {"point_group_within_0.1_Å": "m", "in_words": "One N has 4 Ga at 1.85 to 2.00 Å, and lies on a site of O, which in the perfect crystal has 4 neighbours at a mean 2.01 Å. A second has the same distances.", "nearest_atoms_Å": ["N 0.00 -1.55 0.00", "N 0.00 1.55 0.00", "Ga 1.34 -1.51 -1.27", "Ga 1.34 1.52 -1.27", "Ga -1.80 -1.52 -0.71", "Ga -0.13 2.96 1.34", "Ga -1.80 1.52 -0.72", "Ga -0.13 -2.96 1.34", "Ga -0.11 0.00 1.25"]}, "Bader_charges_and_volumes_in_HSE06": "N -1.66 e and 12.6 Å³; N -1.66 e and 12.6 Å³", "elastic_dipole_eV": {"HSE06": [10.3, 8.1, 7.9, 0.0, -0.3, 0.0], "r²SCAN": [10.7, 8.4, 7.6, 0.0, 0.0, 0.0]}, "relaxation_volume_Å3": {"HSE06": 8.0, "DD-r²SCAN": 7.8, "r²SCAN": 8.2}, "relaxation_volume_with_the_Fermi_level_at_the_conduction_band_Å3": {"HSE06": -6.9, "DD-r²SCAN": -6.5, "r²SCAN": -6.3}, "slopes_of_the_formation_energy": {"meV_per_%_of_biaxial_strain": {"(0 0 1)": {"HSE06": -136, "DD-r²SCAN": -142, "r²SCAN": -143}}, "meV_per_%_of_strain_under_uniaxial_stress": {"[1 0 0]": {"HSE06": -53, "DD-r²SCAN": -55, "r²SCAN": -58}}}}], "levels": [{"transition": "(+2/0)", "notes": ["These charges' lowest forms are different centres, on unlike sites, along unlike axes or with their parts exchanged. So this level and its shifts hold only if the defect can move from one to the other."], "above_the_valence_band_eV": {"HSE06": 1.88, "DD-r²SCAN": 2.5, "r²SCAN": 0.99}, "growth_of_its_distance_from_the_valence_band_meV_per_GPa": {"HSE06": -11, "DD-r²SCAN": -9, "r²SCAN": -8}, "growth_of_its_distance_from_the_conduction_band_meV_per_GPa": {"HSE06": 57, "DD-r²SCAN": 54, "r²SCAN": 54}}, {"transition": "(0/-2)", "notes": ["These charges' lowest forms are different centres, on unlike sites, along unlike axes or with their parts exchanged. So this level and its shifts hold only if the defect can move from one to the other."], "above_the_valence_band_eV": {"HSE06": 3.66, "DD-r²SCAN": 4.39, "r²SCAN": 2.73}, "growth_of_its_distance_from_the_valence_band_meV_per_GPa": {"HSE06": 17, "DD-r²SCAN": 16, "r²SCAN": 17}, "growth_of_its_distance_from_the_conduction_band_meV_per_GPa": {"HSE06": 29, "DD-r²SCAN": 29, "r²SCAN": 28}}], "agreement_of_the_methods": "Each of the defect's volumes and slopes has 3 methods. Of the 15 that aren't close to zero, they agree on every sign, and their range is a median 9% of the largest size. They agree on the order of the charges' volumes.", "series_in_HSE06": {"hydrostatic_pressure": {"volume_change_%": [-1.5, 0.0, 1.5], "pressure_GPa": [2.8, 0.0, -2.63], "band_gap_eV": [4.316, 4.19, 4.065], "charge_+2": {"change_in_formation_energy_meV": [101, 0, -105], "the_same_at_the_conduction_band_meV": [353, 0, -355], "mean_distance_from_N_to_its_1_nearest_N_Å": [1.231, 1.231, 1.231]}, "charge_0": {"change_in_formation_energy_meV": [44, 0, -39], "mean_distance_from_N_to_its_1_nearest_N_Å": [1.516, 1.52, 1.523]}, "charge_-2": {"change_in_formation_energy_meV": [138, 0, -137], "mean_distance_from_N_to_its_4_nearest_Ga_Å": [1.923, 1.932, 1.941]}, "(+2/0)_between_different_centres_above_the_valence_band_eV": [1.847, 1.876, 1.909], "(0/-2)_between_different_centres_above_the_valence_band_eV": [3.709, 3.662, 3.612]}, "biaxial_strain_on_(0 0 1)": {"strain_%": [-2.0, -1.0, 0.0, 1.0, 2.0], "stress_GPa": [-7.17, -3.62, 0.0, 3.62, 7.17], "volume_change_per_unit_strain": 1.39, "band_gap_eV": [4.386, 4.293, 4.19, 4.038, 3.861], "rise_of_the_valence_top_beyond_its_mean_slope_meV": [-2, -1, 0, 41, 98], "charge_+2": {"change_in_formation_energy_meV": [96, 46, 0, 33, 93], "the_same_at_the_conduction_band_meV": [488, 251, 0, -271, -565], "mean_distance_from_N_to_its_1_nearest_N_Å": [1.232, 1.232, 1.231, 1.231, 1.23]}, "charge_0": {"change_in_formation_energy_meV": [418, 198, 0, -181, -351], "mean_distance_from_N_to_its_1_nearest_N_Å": [1.517, 1.518, 1.52, 1.522, 1.524]}, "charge_-2": {"change_in_formation_energy_meV": [284, 142, 0, -221, -472], "mean_distance_from_N_to_its_4_nearest_Ga_Å": [1.915, 1.923, 1.932, 1.94, 1.949]}, "(+2/0)_between_different_centres_above_the_valence_band_eV": [2.037, 1.952, 1.876, 1.769, 1.654], "(0/-2)_between_different_centres_above_the_valence_band_eV": [3.595, 3.634, 3.662, 3.642, 3.601]}, "uniaxial_stress_along_[1 0 0]": {"strain_%": [-1.0, 0.0, 1.0], "stress_GPa": [-1.6, 0.0, 1.59], "volume_change_per_unit_strain": 0.39, "band_gap_eV": [4.221, 4.19, 4.157], "charge_+2": {"change_in_formation_energy_meV": [-73, 0, 78], "the_same_at_the_conduction_band_meV": [-11, 0, 12], "mean_distance_from_N_to_its_1_nearest_N_Å": [1.232, 1.231, 1.231]}, "charge_0": {"change_in_formation_energy_meV": [91, 0, -82], "mean_distance_from_N_to_its_1_nearest_N_Å": [1.52, 1.52, 1.52]}, "charge_-2": {"change_in_formation_energy_meV": [54, 0, -59], "mean_distance_from_N_to_its_4_nearest_Ga_Å": [1.929, 1.932, 1.934]}, "(+2/0)_between_different_centres_above_the_valence_band_eV": [1.958, 1.876, 1.796], "(0/-2)_between_different_centres_above_the_valence_band_eV": [3.643, 3.662, 3.673]}}, "run_times": ["HSE06 relaxation and search for lower states of the perfect supercell, in the DFT code (170 atoms): 29 s on one H200.", "HSE06 relaxation and search for lower states, in the DFT code, 3 runs (170 atoms): 27 to 30 s each on one H200.", "HSE06 relaxations and searches for lower states under strain of the perfect supercell, in the DFT code, 2 runs (170 atoms): 53 to 57 s each on one H200.", "HSE06 relaxations and searches for lower states under strain of the perfect supercell, in the DFT code (170 atoms): 91 s on one H100.", "HSE06 relaxations and searches for lower states under strain, in the DFT code, 3 runs (170 atoms): 164 to 197 s each on one H200.", "DD-r²SCAN relaxation and search for lower states of the perfect supercell, in the DFT code (170 atoms): 42 s on one H200.", "DD-r²SCAN relaxation and search for lower states, in the DFT code, 3 runs (170 atoms): 37 to 54 s each on one H200.", "r²SCAN relaxation and search for lower states of the perfect supercell, in the DFT code (170 atoms): 139 s on 8 vCPUs (AMD EPYC).", "r²SCAN relaxation and search for lower states, in the DFT code, 3 runs (170 atoms): 307 to 324 s each on 8 vCPUs (Intel Xeon)."]}